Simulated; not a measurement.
{"formula": "Y3Rh2In4", "space_group": "P-6", "property": "plasma frequency and Fermi velocity", "method": {"name": "r²SCAN", "program": "The DFT code and BoltzTraP2 26.3.1", "known_error": "In our tests on 28 metals, its plasma frequencies missed the measured ones by 13% in the median and were mostly too high, most of all in the magnets Fe and FeSn, at 1.7 and 2.6 times the measured."}, "notes": ["BoltzTraP2 interpolated the bands from 126 irreducible k-points. The sums over the Fermi surface are at 300 K, without spin–orbit coupling. The plasma frequency is Drude's, unscreened. All electrons are taken to have one mean free path λ, which isn't calculated. Correlations that make electrons heavier are left out."], "values": {"plasma_frequency_eV": 3.25, "rms_fermi_velocity_1e5_m_per_s": 4.03, "resistivity_times_mean_free_path_1e-16_ohm_m2": 20.3, "lowest_plasma_frequency_eV": 2.47, "highest_plasma_frequency_eV": 4.42, "resistivity_times_mean_free_path_along_best_axis_1e-16_ohm_m2": 10.3, "resistivity_times_mean_free_path_along_worst_axis_1e-16_ohm_m2": 39.5}, "structure": {"cell": {"a": 7.811, "c": 3.819}, "sites": [["Y", "3j", 0.0313, 0.4146, 0], ["Rh", "1a", 0, 0, 0], ["Rh", "1d", "1/3", "2/3", 0.5], ["In", "1f", "2/3", "1/3", 0.5], ["In", "3k", 0.0016, 0.7463, 0.5]], "relaxed_in": "r²SCAN", "starting_structure": "a guess, made by putting other elements into another crystal's structure, and relaxing or resizing it with learned potentials"}, "ground_state": {"method": "r²SCAN", "program": "dft", "energy_above_hull_meV_per_atom": 0, "magnetic_order": "none"}, "notes_on_the_results": {"notes": ["The plasma frequency is 2.47 eV in the ab plane and 4.42 along c, with a root mean square of 3.25. On their own k-mesh, these sums have 0.56 states per eV and atom at the Fermi level.", "The resistivity times λ is 39.5 × 10⁻¹⁶ Ω m² in the ab plane and 10.3 along c, with a harmonic mean of 20.3."]}, "run_times": {"this_property": ["r²SCAN single point with band energies (9 atoms, 250 k-points, bands at 56 k-points): 19 s on 4 vCPUs (AMD EPYC).", "r²SCAN single point with band energies, 2 runs (9 atoms, 250 k-points): 10 s (bands at 126 k-points) and 22 s (bands at 320 k-points) on 16 vCPUs (AMD EPYC).", "BoltzTraP2, band interpolation and Boltzmann transport, 2 runs (9 atoms, 6 bands): 4 s (56 irreducible k-points) and 5 s (126 irreducible k-points) on 4 vCPUs (AMD EPYC).", "Together these used 10 vCPU-minutes."]}}